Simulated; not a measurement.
{"property": "nucleation of a metal on a surface: a small cluster, flat against heaped", "metal": "Au", "atoms": 2, "substrate": "bare monoclinic HfO₂(-111)", "series": ["Au clusters on bare monoclinic HfO₂(-111), by the number of atoms", "Clusters of 2 atoms on bare monoclinic HfO₂(-111), by the metal", "Clusters of 2 Au atoms, by the substrate"], "slab": "The slab was cut from the bulk crystal, with 3 trilayers, of which the lowest is held. Its back is bare and relaxed. Its cell has 108 atoms.", "method": "Plane-wave PAW DFT, with a dipole correction, a 2×2 k-mesh and 0.03 eV of Gaussian smearing, from which the energies are extrapolated to none. r²SCAN+rVV10 (cutoff 570 eV) chose the structures. PBEsol (510 eV) and rev-vdW-DF2 (510 eV) relaxed those again wherever they give a value, with no wider search. All are on r²SCAN+rVV10's lattice. HSE06+D3(BJ) (510 eV) gives single points on r²SCAN+rVV10's structures. In the DFT code each final energy had a search for lower electronic states with collinear spins, which doesn't try every magnetic order. There is no spin–orbit, zero-point or thermal term, and no vibrations were calculated. The free atom is in each method's lowest state, which needn't be the real atom's.", "search": "The learned potentials PET-MAD-S v1.6.0 and PET-OMat-S v1.0.0 (with D3) and a third one relaxed 350 random, grown and altered starts, and any that split or came within 4.3 Å of its periodic image was dropped. r²SCAN+rVV10 at 450 eV on a 1×1 k-mesh shifted off Γ began to relax 18 of their low structures, and went on with 8, of which 4 had the full settings. A potential also chose some of the relaxations' steps, but every structure here ends on DFT's own forces (at most 0.06 eV/Å, or 0.08 in the other relaxed methods).", "definitions": "A cluster is heaped if an atom sits on top of others, or stands over 1.2 Å above one and clearly further from the slab, so an upright one counts. Any other is called flat, and can be tilted, puckered or even three-dimensional. Either may be a saddle. One under which a bond of the slab has parted counts apart, as reacted. Reactions, alloying and defects weren't searched for. But for their difference, the energies are of the lower of flat and heaped, and a positive binding is a gain.", "known_errors": "This method missed our own marks against measurements. In r²SCAN+rVV10, dimers' binding on metals had a median error of 47% (0.09 eV; always guessing the measured median gives 34%), too strong in 6 of 14, with the right sign in 10 of 11 changes over 0.1 eV. Lone atoms' binding, nearly all on metals, had a median error of 26% (0.53 eV; always guessing the measured median gives 15%), too strong in 21 of 26, with the right sign in 48 of 62 changes over 0.1 eV. Whether the flat cluster of six is the lower gave the observed wetting in 50 of 59 pairs, and wrongly said 'wets' in 9 and 'does not wet' in 0, while guessing that metals alone are wetted gets 50. No nitride, silica or passivated face was among these. A search of twice the effort from another seed, on 25 random pairs of this sort, ended over 0.1 eV lower for 8 of 129 structures and as much higher for 1 (by at most 1.2 eV, or 11% of that one's binding against free atoms). It found 6 forms that the first hadn't, and missed 3. With a denser mesh (and a metal one layer thicker) or a wider sheet, the binding per atom of 12 clusters of four against free atoms moved by at most 0.09 eV (2%). Heaped less flat moved by at most 0.11 eV (10% of its mean size), but for one case whose new search missed the lowest heap, by 2.0 eV.", "energies_eV": {"heaped less flat, for the whole cluster (positive if flat is lower)": {"r²SCAN+rVV10": 0.79, "PBEsol": 0.57, "rev-vdW-DF2": 0.59, "HSE06+D3(BJ)": 0.67}, "binding per atom, against lone adatoms": {"r²SCAN+rVV10": 1.05, "PBEsol": 1.16, "rev-vdW-DF2": 1.1, "HSE06+D3(BJ)": 1.1}, "binding of the last atom, against a lone adatom": {"r²SCAN+rVV10": 2.1, "PBEsol": 2.32, "rev-vdW-DF2": 2.2, "HSE06+D3(BJ)": 2.2}, "energy per atom over the bulk metal": {"r²SCAN+rVV10": 1.28, "PBEsol": 1.33, "rev-vdW-DF2": 1.13}, "binding per atom, against free atoms": {"r²SCAN+rVV10": 2.54, "PBEsol": 2.41, "rev-vdW-DF2": 2.24, "HSE06+D3(BJ)": 2.28}}, "agreement_on_the_sign": {"heaped less flat, for the whole cluster (positive if flat is lower)": "all 4 methods agree", "binding per atom, against lone adatoms": "all 4 methods agree"}, "structures_in_r²SCAN+rVV10": {"surface_cell_ang": [[11.87, 0.0], [-4.94, 11.03]], "flat": {"shape": "a line", "raised_atoms": 0, "distances_between_neighbours_ang": [2.52], "each_atom's_nearest_in_the_slab_ang": ["Hf 2.95, O 3.14, O 3.15", "O 2.09"], "heights_over_the_clean_slab's_highest_atom_but_H_ang": [1.44, 1.03], "largest_move_of_a_slab_atom_but_H_ang": 0.34, "bader_charge_e": -0.12, "atoms'_Hirshfeld_moments_muB": [0.0, 0.0], "moment_of_the_cell_muB": 0.0, "highest_filled_and_lowest_empty_level_on_the_mesh_from_the_vacuum_eV": [-6.43, -3.42], "binding_within_the_cluster_lifted_off_and_frozen_eV": 2.45, "binding_of_that_frozen_cluster_to_the_slab_eV": 2.63, "distance_to_its_periodic_image_ang": 10.5, "atoms_from_its_middle_ang": ["Au 0.43 1.17 0.20", "Au -0.43 -1.17 -0.20"], "nearest_slab_atoms_ang": ["O -1.38 -2.76 -1.17", "O -1.77 -0.33 -2.50", "Hf 0.24 0.24 -2.59", "O 2.26 -0.22 -1.94", "O -0.95 2.03 -2.49", "O 0.64 -1.77 -3.18", "Hf -3.01 -1.95 -2.18"]}, "heaped": {"shape": "a line", "raised_atoms": 1, "distances_between_neighbours_ang": [2.47], "each_atom's_nearest_in_the_slab_ang": ["O 4.35", "O 2.09"], "heights_over_the_clean_slab's_highest_atom_but_H_ang": [3.6, 1.77], "largest_move_of_a_slab_atom_but_H_ang": 0.08, "bader_charge_e": -0.11, "atoms'_Hirshfeld_moments_muB": [0.0, 0.0], "moment_of_the_cell_muB": 0.0, "highest_filled_and_lowest_empty_level_on_the_mesh_from_the_vacuum_eV": [-6.05, -2.89], "binding_within_the_cluster_lifted_off_and_frozen_eV": 2.47, "binding_of_that_frozen_cluster_to_the_slab_eV": 1.82, "distance_to_its_periodic_image_ang": 10.6, "atoms_from_its_middle_ang": ["Au -0.73 0.39 0.92", "Au 0.73 -0.39 -0.92"], "nearest_slab_atoms_ang": ["O 1.74 -0.92 -2.67", "Hf 0.09 -0.02 -3.57", "O -1.06 -1.94 -3.27"]}}, "states_in_HSE06+D3(BJ)": {"flat": {"moment_of_the_cell_muB": 0.0, "highest_filled_and_lowest_empty_level_on_the_mesh_from_the_vacuum_eV": [-6.75, -2.99]}, "heaped": {"moment_of_the_cell_muB": 0.0, "highest_filled_and_lowest_empty_level_on_the_mesh_from_the_vacuum_eV": [-6.37, -2.5]}, "clean slab": {"band_edges_from_the_vacuum_on_a_2x2_mesh_through_Gamma_eV": [-7.52, -1.91]}, "D3's_part_of_heaped_less_flat_which_can_jump_with_coordination_eV": 0.41}, "lone_adatom": {"binding_against_the_free_atom_eV": {"r²SCAN+rVV10": 1.49, "PBEsol": 1.25, "rev-vdW-DF2": 1.14, "HSE06+D3(BJ)": 1.18}, "in_r²SCAN+rVV10": {"each_atom's_nearest_in_the_slab_ang": ["O 2.19"], "heights_over_the_clean_slab's_highest_atom_but_H_ang": [1.06], "largest_move_of_a_slab_atom_but_H_ang": 0.38, "bader_charge_e": -0.11, "atoms'_Hirshfeld_moments_muB": [0.7], "moment_of_the_cell_muB": 1.0, "highest_filled_and_lowest_empty_level_on_the_mesh_from_the_vacuum_eV": [-5.52, -4.09]}}, "free_atom's_unpaired_electrons": {"r²SCAN+rVV10": 1.0, "PBEsol": 1.0, "rev-vdW-DF2": 1.0, "HSE06+D3(BJ)": 1.0}, "bulk_metal_cohesive_energy_eV": {"r²SCAN+rVV10": 3.82, "PBEsol": 3.73, "rev-vdW-DF2": 3.37}, "clean_slab_in_r²SCAN+rVV10": {"band_edges_from_the_vacuum_on_a_2x2_mesh_through_Gamma_eV": [-6.84, -2.35]}, "run_times": ["relaxations with a learned potential, and not DFT, 6 runs (109 to 110 atoms): 1 to 13 s each on one shared H100.", "search for a cluster's structures on the learned potential PET-MAD-S v1.6.0, 2 runs (109 to 110 atoms): 421 to 423 s each on 8 vCPUs (AMD EPYC, Intel Xeon).", "search for a cluster's structures on the learned potential PET-OMat-S v1.0.0, 2 runs (109 to 110 atoms): 221 to 302 s each on 8 vCPUs (AMD EPYC, Intel Xeon).", "r²SCAN+rVV10 points of a first look at a cluster, in the DFT code, 14 runs (109 to 110 atoms): 167 to 325 s each on 8 vCPUs (AMD EPYC).", "r²SCAN+rVV10 points of a first look at a cluster (first steps chosen on PET-MAD-S v1.6.0, corrected to them), in the DFT code, 9 runs (109 to 110 atoms): 160 to 245 s each on 8 vCPUs (AMD EPYC).", "r²SCAN+rVV10 points of a first look at a cluster (first steps chosen on PET-OMat-S v1.0.0, corrected to them), in the DFT code, 5 runs (109 to 110 atoms): 208 to 276 s each on 8 vCPUs (AMD EPYC).", "r²SCAN+rVV10 points that relax a cluster, in the DFT code, 6 runs (109 to 110 atoms): 46 to 111 s each on 8 vCPUs (AMD EPYC, Intel Xeon).", "r²SCAN+rVV10 points that relax a cluster (first steps chosen on PET-MAD-S v1.6.0, corrected to them), in the DFT code, 6 runs (109 to 110 atoms): 82 to 615 s each on 8 vCPUs (AMD EPYC, Intel Xeon).", "r²SCAN+rVV10 points that relax a cluster, with the search for lower states (first steps chosen on PET-MAD-S v1.6.0, corrected to them), in the DFT code, 3 runs (109 to 110 atoms): 442 to 1,295 s each on 16 vCPUs (AMD EPYC).", "r²SCAN+rVV10 points that relax a cluster, with the search for lower states, in the DFT code, 2 runs (110 atoms): 555 to 715 s each on 16 vCPUs (AMD EPYC, Intel Xeon).", "PBEsol points that relax a cluster, with the search for lower states (first steps chosen on PET-MAD-S v1.6.0, corrected to them), in the DFT code, 2 runs (109 to 110 atoms): 231 to 638 s each on 16 vCPUs (AMD EPYC).", "rev-vdW-DF2 points that relax a cluster, with the search for lower states (first steps chosen on PET-MAD-S v1.6.0, corrected to them), in the DFT code, 2 runs (109 to 110 atoms): 210 to 677 s each on 16 vCPUs (AMD EPYC).", "HSE06+D3(BJ) single point of a cluster on its slab, with the search for lower states, in the DFT code, 2 runs (109 to 110 atoms): 80 to 105 s each on one H200.", "r²SCAN+rVV10 single points of a cluster lifted off its slab, with the search for lower states, in the DFT code, 2 runs (2 atoms): 52 to 58 s each on 8 vCPUs (AMD EPYC).", "PBEsol points that relax a cluster, with the search for lower states, in the DFT code (110 atoms): 323 s on 16 vCPUs (Intel Xeon).", "rev-vdW-DF2 points that relax a cluster, with the search for lower states, in the DFT code (110 atoms): 336 s on 16 vCPUs (AMD EPYC).", "HSE06+D3(BJ) single point of a cluster on its slab, with the search for lower states, in the DFT code (110 atoms): 96 s on one H100.", "r²SCAN+rVV10 relaxation of a clean slab (108 atoms): 353 s on 16 vCPUs (AMD EPYC).", "test of whether clusters break a slab's bonds, on the learned potential PET-MAD-S v1.6.0 (112 atoms): 307 s on 4 vCPUs (AMD EPYC).", "test of whether clusters break a slab's bonds, on the learned potential PET-OMat-S v1.0.0 (112 atoms): 160 s on 4 vCPUs (AMD EPYC).", "drawing of a cluster's random starts, 14 runs (109 to 114 atoms): 1 to 3 s each on 4 vCPUs (AMD EPYC).", "PBEsol relaxation of a clean slab, 2 runs (108 atoms): 50 to 159 s each on 16 vCPUs (AMD EPYC).", "rev-vdW-DF2 relaxation of a clean slab, 2 runs (108 atoms): 60 to 187 s each on 16 vCPUs (AMD EPYC).", "r²SCAN+rVV10 single point of a clean slab, with the search for lower states, in the DFT code (108 atoms): 292 s on 16 vCPUs (AMD EPYC).", "r²SCAN+rVV10 states of a free atom in the DFT code (1 atoms): 41 s on 8 vCPUs (AMD EPYC).", "r²SCAN+rVV10 relaxation of a bulk metal in the DFT code (1 atoms): 11 s on 8 vCPUs (AMD EPYC).", "r²SCAN+rVV10 single point of a clean slab, for its band edges, in the DFT code (108 atoms): 10 s on one H200.", "PBEsol single point of a clean slab, with the search for lower states, in the DFT code (108 atoms): 125 s on 16 vCPUs (AMD EPYC).", "PBEsol states of a free atom in the DFT code (1 atoms): 11 s on 8 vCPUs (AMD EPYC).", "PBEsol relaxation of a bulk metal in the DFT code (1 atoms): 8 s on 8 vCPUs (AMD EPYC).", "rev-vdW-DF2 single point of a clean slab, with the search for lower states, in the DFT code (108 atoms): 132 s on 16 vCPUs (AMD EPYC).", "rev-vdW-DF2 states of a free atom in the DFT code (1 atoms): 26 s on 8 vCPUs (AMD EPYC).", "rev-vdW-DF2 relaxation of a bulk metal in the DFT code (1 atoms): 9 s on 8 vCPUs (AMD EPYC).", "HSE06+D3(BJ) single point of a clean slab, with the search for lower states, in the DFT code (108 atoms): 84 s on one H200.", "HSE06+D3(BJ) states of a free atom in the DFT code (1 atoms): 36 s on 8 vCPUs (AMD EPYC).", "HSE06+D3(BJ) single point of a clean slab, for its band edges, in the DFT code (108 atoms): 15 s on one H200."]}